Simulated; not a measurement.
{"material": "Cmcm Sr₂Ta₂O₇(010) on I-42d CuInSe₂(110)", "family": "junctions of semiconductors and insulators", "design": {"substrate": "CuInSe2", "film": "Sr2Ta2O7", "fit": 1}, "method": "One abrupt interface between two stoichiometric slabs in vacuum, at 0 K, with the film strained to the substrate. Indices are on the axes of each space group's standard setting. Each crystal was relaxed beforehand in r²SCAN+rVV10 in VASP. The learned potential PET-MAD ranked its faces and endings, and with D3 chose the arrangement, and but for magnetic metals and some other magnets set the film's thinning and inner displacements and each slab's far face, which DFT holds as they are. r²SCAN+rVV10 in our DFT code (PAW, 480 eV, dipole correction) relaxed up to 6 Å on each side of the interface, and the same atoms of each slab alone, for up to three pairs of endings. The values are those of the pair with the highest work of separation less the cost of its two cuts, which is the potential's less what the bare slabs gain in DFT. Band edges are those of the unstrained bulk crystals in HSE06, plus any spin–orbit shift from r²SCAN in VASP, lined up by the atoms' potentials in each slab's middle, and followed to the interface along any field there.", "check_against_measurements": {"summary": "The valence offsets were compared with published measurements on 103 pairs, whatever face was measured, and the conduction offsets on 40, many of them derived from measured gaps. They were 0.91 and 0.93 eV off (root mean square). Half of the valence offsets were within 0.38 eV, but 19 missed by over 1 eV, and the worst by 3.9 eV. Sorted afterwards, those with a face that is said to be made neutral by a partly filled plane, or with a warning of a field, did no better than predicting no change, and those with a gap of over 6 eV were about 1.2 eV off. The work and the dipole are unchecked. About a fifth of the library was added after this comparison: most of its magnets, ordered alloys and semimetals, every crystal of over 24 atoms, and those with Pr, Nd or a noble gas.", "properties": {"valence offset": {"bar": "missed, with a mean error in a change of 0.92 eV, against a bar of 0.35 and 1.76 for predicting no change", "least_change_taken_as_resolved": "0.95 eV"}, "conduction offset": {"bar": "missed, with a mean error in a change of 0.70 eV, against a bar of 0.35 and 1.42 for predicting no change", "least_change_taken_as_resolved": "0.95 eV"}}}, "known_limit": "Our DFT code often warns that a k-mesh, which is shifted off Γ, lacks the crystal's symmetry. For 107 bulk crystals with that warning, the HSE06 gaps were within 0.1 eV of VASP's. Its effect on the slabs is untested.", "warnings": ["Nothing tests how far the two crystals would react in time, or whether this interface could be grown. Other faces, endings or oxygen contents can give very different values."], "caution": "Some of these results are doubtful; see the notes after them.", "substrate": {"formula": "CuInSe2", "space_group": "I-42d", "lattice_lengths_A": [5.786, 5.786, 11.613], "face": "(110)", "cells_in_the_ending": 1, "outer_planes_before_relaxing": "CuInSe₂, CuInSe₂ at 2.2 Å", "on_the_relaxed_bare_face": "each element's outermost atom lies at a depth of 0.0 Å for Se, 0.9 Å for In and 0.9 Å for Cu", "hse06_gap_eV": 0.74, "r2scan_rvv10_gap_without_spin_orbit_coupling_eV": 0.03, "spin_orbit_coupling_included": true, "bare_ionisation_energy_eV": 5.55, "bare_electron_affinity_eV": 4.81}, "film": {"formula": "Sr2Ta2O7", "space_group": "Cmcm", "lattice_lengths_A": [3.955, 27.185, 5.689], "face": "(010)", "cells_in_the_ending": 1, "outer_planes_before_relaxing": "SrO₂, TaO at 1.6 Å", "on_the_relaxed_bare_face": "each element's outermost atom lies at a depth of 0.0 Å for O, 0.5 Å for Sr and 1.2 Å for Ta", "note": "The lattice lengths are the unstrained crystal's, and the bare levels the strained film's.", "hse06_gap_eV": 4.36, "r2scan_rvv10_gap_without_spin_orbit_coupling_eV": 3.43, "spin_orbit_coupling_included": true, "bare_ionisation_energy_eV": 7.48, "bare_electron_affinity_eV": 3.13}, "fit": "2 cells of Sr₂Ta₂O₇(010) on 1 of CuInSe₂(110), with [10-1] along [1-11], in 47.5 Å² and 132 atoms; the film is strained by +3.5% and +2.1% in the plane and −1.8% along its normal", "values": {"valence_offset_eV": -3.28, "conduction_offset_eV": 0.33, "work_of_separation_J_per_m2": 0.67, "shortest_distance_across_A": 2.14, "interface_dipole_eV": -1.35, "alignment": "straddling (type I), with the lower conduction edge in CuInSe₂ and the higher valence edge in CuInSe₂"}, "standard_errors": {}, "definitions": {"valence_offset_eV": "The film's valence edge less the substrate's.", "conduction_offset_eV": "The film's conduction edge less the substrate's.", "work_of_separation_J_per_m2": "The energy to part the interface into two relaxed slabs, with the film still strained.", "shortest_distance_across_A": "The shortest distance between an atom of the substrate and one of the film.", "interface_dipole_eV": "How far joining raises the film's levels against the substrate's, from where a common vacuum level puts them."}, "search": ["the learned potential PET-MAD, with D3's dispersion, relaxed 32 placings, and has a work of separation of 0.70 J/m² for this one", "CuInSe₂ ends, before relaxing and in one cell of its face, in CuInSe₂, CuInSe₂ at 2.2 Å", "Sr₂Ta₂O₇ ends, before relaxing and in one cell of its face, in SrO₂, TaO at 1.6 Å"], "other_endings": [], "bonding": "shortest distance across 2.14 Å (O–Cu, the film's atom first); contacts within 1.17 times their covalent radii and 0.7 Å of both atoms' shortest: O–Cu 2.1 per nm² at 2.14 Å, O–In 2.1 per nm² at 2.24 Å, Sr–Se 4.2 per nm² at 3.09–3.18 Å", "structure": {"cell_A": [[7.103, 0.0, 0.0], [-2.39, 6.689, 0.0], [0.0, 0.0, 60.48]], "symbols": "Se Cu In Se Se Cu In Se Se Cu In Se Se Cu In Se Se Cu In Se Se Cu In Se Se Cu In Se Se Cu In Se Se Cu In Se Se Cu In Se Se Cu In Se Sr O O Ta O O O Ta Sr O O O O Sr Ta O O O Ta O O Sr Sr O O Ta O O O Ta Sr O O O O Sr Ta O O O Ta O O Sr Sr O O Ta O O O Ta Sr O O O O Sr Ta O O O Ta O O Sr Sr O O Ta O O O Ta Sr O O O O Sr Ta O O O Ta O O Sr", "substrate_atoms": 44, "positions_from_the_learned_potential_A": [[4.72, 4.08, 6.84], [2.67, 3.07, 7.56], [-1.91, 6.52, 7.54], [2.55, 0.93, 6.67], [1.19, 4.34, 8.88], [3.31, 0.13, 8.78], [5.92, 3.27, 8.99], [5.73, 0.69, 9.12], [2.28, 0.76, 10.89], [4.7, 6.68, 10.99], [2.36, 3.38, 11.01], [4.8, 4.27, 11.14], [5.99, 0.94, 12.93], [-1.2, 3.34, 13.06], [3.55, -0.0, 13.06], [1.1, 4.08, 13.18], [4.65, 4.08, 14.98], [2.36, 3.34, 15.1], [0.0, 0.0, 15.1], [2.44, 0.94, 15.23], [1.24, 4.28, 17.02], [3.55, 0.0, 17.15], [5.91, 3.34, 17.15], [5.85, 0.74, 17.27], [2.29, 0.74, 19.07], [0.0, 0.0, 19.19], [2.36, 3.34, 19.19], [4.79, 4.28, 19.32], [5.99, 0.94, 21.12], [-1.2, 3.34, 21.24], [3.55, -0.0, 21.24], [1.1, 4.08, 21.36], [4.63, 4.1, 23.12], [2.34, 3.36, 23.32], [7.09, 0.02, 23.32], [2.42, 0.95, 23.38], [1.26, 4.3, 25.24], [3.49, 0.02, 25.33], [-1.17, 3.37, 25.25], [5.78, 0.77, 25.46], [2.3, 0.64, 27.27], [-0.0, 0.04, 27.3], [2.5, 3.15, 27.26], [4.81, 4.31, 27.37], [2.52, 3.21, 53.34], [2.52, 0.7, 53.8], [2.53, 5.7, 53.81], [1.33, 6.55, 52.72], [4.91, 1.52, 52.39], [2.55, 0.68, 51.01], [2.51, 5.71, 51.02], [1.36, 1.53, 49.8], [4.9, 1.53, 49.81], [2.53, 3.19, 49.61], [2.54, 0.69, 48.34], [2.52, 5.7, 48.34], [0.16, 4.87, 47.06], [-2.21, 6.54, 46.89], [1.34, 6.54, 46.87], [2.53, 0.71, 45.66], [0.18, 2.33, 45.66], [-2.21, 6.54, 44.32], [1.35, 1.52, 44.05], [2.46, 0.72, 42.79], [0.24, 2.33, 42.8], [0.16, 4.87, 42.7], [1.35, 1.53, 40.62], [3.79, 2.32, 40.53], [6.02, 0.72, 40.53], [4.91, 1.53, 39.28], [1.34, 6.54, 39.01], [-1.02, 5.68, 37.67], [1.33, 4.06, 37.66], [2.53, 3.2, 36.46], [1.34, 6.54, 36.44], [1.36, 1.52, 36.26], [3.72, 2.36, 34.99], [6.09, 0.68, 34.99], [1.35, 6.52, 33.68], [1.39, 1.55, 33.57], [4.97, 1.57, 33.53], [3.58, 2.46, 32.47], [1.24, 4.07, 32.16], [1.4, 1.51, 30.95], [2.78, 3.12, 30.72], [-0.67, 5.48, 29.87], [6.46, 0.45, 29.3], [1.7, 6.36, 29.65], [-2.23, 6.55, 53.34], [4.87, 4.05, 53.8], [0.17, 2.36, 53.81], [-1.02, 3.2, 52.72], [0.16, 4.87, 52.39], [4.91, 4.02, 51.01], [0.15, 2.37, 51.02], [3.71, 4.88, 49.8], [0.16, 4.88, 49.81], [-2.21, 6.54, 49.61], [4.9, 4.03, 48.34], [0.16, 2.36, 48.34], [4.91, 1.52, 47.06], [2.53, 3.2, 46.89], [-1.02, 3.2, 46.87], [4.88, 4.06, 45.66], [2.54, 5.68, 45.66], [2.53, 3.19, 44.32], [3.71, 4.86, 44.05], [4.82, 4.07, 42.79], [2.6, 5.67, 42.8], [4.9, 1.52, 42.7], [3.71, 4.87, 40.62], [-0.95, 5.67, 40.53], [1.27, 4.07, 40.53], [0.16, 4.87, 39.28], [-1.02, 3.19, 39.01], [3.73, 2.33, 37.67], [6.08, 0.71, 37.66], [-2.21, 6.54, 36.46], [-1.02, 3.2, 36.44], [3.71, 4.87, 36.26], [-1.02, 5.7, 34.99], [1.34, 4.03, 34.99], [-1.02, 3.19, 33.69], [3.76, 4.9, 33.58], [0.21, 4.92, 33.52], [-1.18, 5.8, 32.49], [6.03, 0.77, 32.18], [3.74, 4.85, 30.95], [-1.96, 6.46, 30.68], [4.05, 2.19, 29.84], [1.73, 3.77, 29.22], [-0.64, 2.96, 29.84]], "relaxed_positions_A": [[4.72, 4.08, 6.84], [2.67, 3.07, 7.56], [-1.91, 6.52, 7.54], [2.55, 0.93, 6.67], [1.19, 4.34, 8.88], [3.31, 0.13, 8.78], [5.92, 3.27, 8.99], [5.73, 0.69, 9.12], [2.28, 0.76, 10.89], [4.7, 6.68, 10.99], [2.36, 3.38, 11.01], [4.8, 4.27, 11.14], [5.99, 0.94, 12.93], [-1.2, 3.34, 13.06], [3.55, 0.0, 13.06], [1.1, 4.08, 13.18], [4.65, 4.08, 14.98], [2.36, 3.34, 15.1], [0.0, 0.0, 15.1], [2.44, 0.94, 15.23], [1.24, 4.28, 17.02], [3.55, 0.0, 17.15], [5.91, 3.34, 17.15], [5.85, 0.74, 17.27], [2.29, 0.74, 19.07], [0.0, 0.0, 19.19], [2.36, 3.34, 19.19], [4.79, 4.28, 19.32], [5.99, 0.94, 21.12], [-1.2, 3.34, 21.24], [3.55, 0.0, 21.24], [1.1, 4.08, 21.36], [4.63, 4.11, 23.12], [2.34, 3.36, 23.3], [7.09, 0.03, 23.31], [2.42, 0.95, 23.39], [1.26, 4.31, 25.24], [3.49, 0.03, 25.32], [-1.17, 3.37, 25.23], [5.79, 0.78, 25.47], [2.3, 0.63, 27.28], [-0.02, 0.07, 27.31], [2.52, 3.13, 27.22], [4.8, 4.32, 27.36], [2.54, 3.2, 53.38], [2.54, 0.7, 53.83], [2.55, 5.7, 53.84], [1.35, 6.54, 52.75], [4.93, 1.52, 52.43], [2.58, 0.67, 51.05], [2.53, 5.71, 51.05], [1.38, 1.53, 49.84], [4.93, 1.53, 49.84], [2.56, 3.19, 49.65], [2.56, 0.68, 48.37], [2.54, 5.7, 48.37], [0.18, 4.86, 47.1], [-2.19, 6.54, 46.92], [1.36, 6.54, 46.9], [2.55, 0.71, 45.7], [0.2, 2.33, 45.7], [-2.19, 6.53, 44.35], [1.37, 1.52, 44.08], [2.48, 0.72, 42.83], [0.26, 2.32, 42.83], [0.18, 4.86, 42.73], [1.37, 1.52, 40.66], [3.81, 2.32, 40.57], [6.04, 0.72, 40.57], [4.93, 1.52, 39.31], [1.36, 6.53, 39.05], [-1.0, 5.67, 37.7], [1.35, 4.05, 37.7], [2.55, 3.19, 36.49], [1.36, 6.54, 36.47], [1.38, 1.52, 36.3], [3.74, 2.35, 35.03], [6.11, 0.68, 35.03], [1.38, 6.52, 33.73], [1.4, 1.53, 33.58], [4.97, 1.54, 33.55], [3.62, 2.44, 32.49], [1.29, 4.06, 32.22], [1.41, 1.51, 30.98], [2.77, 3.1, 30.73], [-0.67, 5.48, 29.91], [6.47, 0.44, 29.32], [1.69, 6.35, 29.61], [-2.2, 6.55, 53.38], [4.9, 4.04, 53.83], [0.19, 2.35, 53.84], [-1.0, 3.2, 52.75], [0.18, 4.86, 52.43], [4.93, 4.02, 51.05], [0.18, 2.36, 51.05], [3.74, 4.87, 49.84], [0.18, 4.87, 49.84], [-2.19, 6.53, 49.65], [4.92, 4.03, 48.37], [0.19, 2.35, 48.37], [4.93, 1.52, 47.1], [2.55, 3.19, 46.92], [-1.0, 3.19, 46.9], [4.9, 4.05, 45.7], [2.56, 5.67, 45.7], [2.56, 3.19, 44.35], [3.73, 4.86, 44.08], [4.84, 4.06, 42.83], [2.62, 5.67, 42.83], [4.92, 1.52, 42.73], [3.73, 4.87, 40.66], [-0.93, 5.66, 40.57], [1.29, 4.06, 40.57], [0.18, 4.87, 39.31], [-1.0, 3.19, 39.05], [3.75, 2.33, 37.7], [6.1, 0.71, 37.7], [-2.19, 6.54, 36.49], [-1.0, 3.19, 36.47], [3.73, 4.86, 36.3], [-1.0, 5.7, 35.03], [1.36, 4.02, 35.03], [-0.99, 3.18, 33.73], [3.77, 4.87, 33.59], [0.22, 4.89, 33.54], [-1.14, 5.79, 32.52], [6.06, 0.73, 32.23], [3.76, 4.83, 30.98], [-1.97, 6.44, 30.71], [4.05, 2.16, 29.85], [1.75, 3.76, 29.23], [-0.67, 2.96, 29.74]], "largest_force_eV_per_A": 0.04}, "notes_on_the_results": {"warnings": ["r²SCAN all but closes CuInSe₂'s gap, so its edges are less sure."]}, "run_times": ["structure search with the learned potential PET-MAD and D3 (132 atoms): 410 s on 16 vCPUs (AMD EPYC).", "r²SCAN+rVV10 potentials and edges of a bulk crystal in our DFT code, 2 runs (8 to 22 atoms): 7 to 10 s each on 16 vCPUs (AMD EPYC).", "HSE06 band edges of a bulk crystal in our DFT code (8 atoms): 13 s on 16 vCPUs (AMD EPYC).", "HSE06 band edges of a bulk crystal in our DFT code (22 atoms): 16 s on 60 vCPUs (Intel Xeon).", "r²SCAN+rVV10 relaxation of a slab in our DFT code, 3 runs (44 to 132 atoms): 169 to 1,305 s each on 16 vCPUs (AMD EPYC, Intel Xeon).", "r²SCAN+rVV10 single point of a slab in our DFT code, 3 runs (44 to 132 atoms): 38 to 308 s each on 16 vCPUs (AMD EPYC)."]}